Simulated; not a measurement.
{"formula": "CaRhPN", "space_group": "P4/nmm", "property": "Bader charges", "method": {"name": "r²SCAN, with Bader's analysis of the density", "program": "our DFT code", "known_error": "In our tests on over 100 crystals, our DFT code's and VASP's mean charges of an element differed by 0.01 e in the median, and by about 0.3 e at most, in perchlorates, where our DFT code's match a calculation with all the electrons."}, "notes": ["A Bader charge is not an oxidation state: in a salt it's usually smaller, and in an alloy it also counts how the atoms share the space.", "Our own script averages the atoms' charges, and gives any maximum of the density on a bond between two like atoms of a non-metal or metalloid to those atoms.", "Electrons between the atoms, as in an electride, count as an atom's unless the density has a maximum there."], "structure": {"origin_choice": 2, "cell": {"a": 3.84, "c": 8.089}, "sites": [["Ca", "2c", 0.25, 0.25, 0.3495], ["Rh", "2a", 0.75, 0.25, 0], ["P", "2c", 0.25, 0.25, 0.8377], ["N", "2c", 0.25, 0.25, 0.6375]], "relaxed_in": "r²SCAN", "starting_structure": "a guess, made by putting other elements into another crystal's structure, and relaxing or resizing it with learned potentials"}, "values": {"mean_charges_e": {"Ca": 1.52, "Rh": -0.29, "P": 0.83, "N": -2.05}, "mean_basin_volumes_Å3": {"Ca": 12.8, "Rh": 16.5, "P": 11.7, "N": 18.6}}, "ground_state": {"method": "r²SCAN", "program": "our DFT code", "energy_above_hull_meV_per_atom": 0, "magnetic_order": "none"}, "run_times": {"this_property": ["Our DFT code, r²SCAN single point with Bader charges (8 atoms, 726 k-points): 17 s on 4 vCPUs (AMD EPYC)."]}}